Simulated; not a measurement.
{"formula": "FrSbCl6", "space_group": "C2/c", "property": "orbital make-up of the electronic states", "method": {"name": "r²SCAN+rVV10, with Löwdin's projections of the states", "program": "our DFT code", "known_error": "In our tests on 61 crystals, our DFT code and VASP agreed within 0.05 eV on a centre and 1 point on a share nine times in ten, but another choice of orbitals often changes a share by 10 to 60% of itself, and typically moves a centre by 0.1 eV, or by 0.3 for an early metal's d and 0.7 for a metal's p."}, "notes": ["Our DFT code projects the states on free atoms' orbitals, made orthogonal by Löwdin's method, and our own script averages over energy, so counts and shares are approximate.", "A shell's centre is the mean energy of the middle 80% of its filled states, over all its element's atoms, and its marks are the means around their 10% and 90% points. Its count includes its share of the bonds, so a formally empty shell has one too.", "Energies are from the valence-band top, and states are counted down to −17 eV. A shell may have gaps between its marks, so its centre is a mean and needn't be a level. Weight in a distant band can pull a mark far out, and the centre too.", "The shares of the highest filled and the lowest empty state are means over any states that are degenerate with them. Those within 0.3 eV can differ, since a flatter band nearby can outweigh that state.", "The rest of the states lies in shells that aren't named, such as most elements' outer s, or in no orbital, as between the atoms. Most metals' empty p shells aren't projected on, so their neighbours' counts and shares take in part of that weight.", "These states are calculated without spin–orbit coupling, which would split Sb 5p.", "The remaining notes are on the crystal's structure and ground state.", "Rough estimates, from structures that learned potentials relaxed, put some other structures of this formula higher, and DFT didn't calculate them.", "Nearly all the compounds of Fr from which the hull is built are copies of like elements' compounds, so a missing competing phase is likelier than usual.", "The gap of a halide in r²SCAN+rVV10 is typically 25 to 35% too narrow, by our tests."], "structure": {"cell": {"a": 12.283, "b": 6.411, "c": 12.39, "beta": 102.4}, "sites": [["Fr", "4e", 0, 0.1216, 0.25], ["Sb", "4c", 0.25, 0.25, 0], ["Cl", "8f", 0.0761, 0.3785, 0.8944], ["Cl", "8f", 0.1566, 0.0554, 0.543], ["Cl", "8f", 0.215, 0.4207, 0.1611]], "relaxed_in": "r²SCAN+rVV10", "starting_structure": "a guess, made by putting other elements into another crystal's structure, with its cell estimated from like compounds, by learned potentials and a fit to DFT's volumes"}, "values": {"filled_shells": {"Sb 5s": {"electrons_per_atom": 1.3, "centre_eV": -9.99, "lower_mark_eV": -15.3, "upper_mark_eV": -7.8}, "Sb 5p": {"electrons_per_atom": 2.2, "centre_eV": null, "lower_mark_eV": null, "upper_mark_eV": -3.7}, "Cl 3p": {"electrons_per_atom": 5.4, "centre_eV": -1.32, "lower_mark_eV": -3.8, "upper_mark_eV": -0.2}}, "shares_within_0.3_eV_of_the_valence_band_top_percent": {"Cl 3p": 99, "the rest": 1}, "shares_within_0.3_eV_of_the_conduction_band_bottom_percent": {"Cl 3p": 62, "Sb 5s": 33, "the rest": 5}, "shares_of_the_highest_filled_state_percent": {"Cl 3p": 99, "the rest": 1}, "shares_of_the_lowest_empty_state_percent": {"Cl 3p": 57, "Sb 5s": 32, "the rest": 11}}, "ground_state": {"method": "r²SCAN+rVV10", "program": "our DFT code", "energy_above_hull_meV_per_atom": 0, "magnetic_order": "none"}, "notes_on_the_results": {"notes": ["Part of Sb 5p lies far down, among the s bands, which pull its lower mark down to −14.1 eV, and can pull its centre too, which comes out at −6.93 eV, so neither is given as a value."]}, "run_times": {"this_property": ["Our DFT code, r²SCAN+rVV10 single point with density of states (16 atoms, 75 k-points, 500-point k-mesh for the density of states): 87 s on 16 vCPUs (Intel Xeon)."]}}